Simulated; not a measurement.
{"material": "I4/mmm Ba₂ZrS₄(001) on P6₃/mmc YCuO₂(10-10)", "family": "junctions of semiconductors and insulators", "design": {"substrate": "YCuO2", "film": "Ba2ZrS4", "fit": 1}, "method": "One abrupt interface between two stoichiometric slabs in vacuum, at 0 K, with the film strained to the substrate. Each crystal was relaxed beforehand in r²SCAN+rVV10 in VASP. The learned potential PET-MAD ranked its faces and endings, and with D3 chose the arrangement, and but for a ferromagnet set the film's thinning and inner displacements and each slab's far face, which DFT holds as they are. r²SCAN+rVV10 in our DFT code (PAW, 480 eV, dipole correction) relaxed up to 6 Å on each side of the interface, and the same atoms of each slab alone, for up to three pairs of endings. The values are those of the pair with the highest work of separation less what its two cuts cost in the potential. Band edges are those of the unstrained bulk crystals in HSE06, plus any spin–orbit shift from r²SCAN in VASP, lined up by the atoms' potentials in each slab's middle, and followed to the interface along any field there.", "check_against_measurements": {"summary": "The valence offsets were compared with published measurements on 103 pairs, whatever face was measured, and the conduction offsets on 40, many of them derived from measured gaps. They were 0.91 and 0.93 eV off (root mean square). Half of the valence offsets were within 0.38 eV, but 19 missed by over 1 eV, and the worst by 3.9 eV. Sorted afterwards, those with a face that is said to be made neutral by a partly filled plane, or with a warning of a field, did no better than predicting no change, and those with a gap of over 6 eV were about 1.2 eV off. The work and the dipole are unchecked. About a fifth of the library was added after this comparison: most of its magnets, ordered alloys and semimetals, every crystal of over 24 atoms, and those with Pr, Nd or a noble gas.", "properties": {"valence offset": {"bar": "missed, with a mean error in a change of 0.92 eV, against a bar of 0.35 and 1.76 for predicting no change", "least_change_taken_as_resolved": "0.95 eV"}, "conduction offset": {"bar": "missed, with a mean error in a change of 0.70 eV, against a bar of 0.35 and 1.42 for predicting no change", "least_change_taken_as_resolved": "0.95 eV"}}}, "known_limit": "Our DFT code often warns that a k-mesh, which is shifted off Γ, lacks the crystal's symmetry. For 107 bulk crystals with that warning, the HSE06 gaps were within 0.1 eV of VASP's. Its effect on the slabs is untested.", "warnings": ["Nothing tests whether the two crystals would react, or whether this interface could be grown. Other faces, endings or oxygen contents can give very different values."], "substrate": {"formula": "YCuO2", "space_group": "P6_3/mmc", "lattice_lengths_A": [3.519, 3.519, 11.347], "face": "(10-10)", "cells_in_the_ending": 1, "outer_planes_before_relaxing": "CuO₂, Y₂ at 1.0 Å, CuO₂ at 2.0 Å", "hse06_gap_eV": 3.93, "spin_orbit_coupling_included": true, "bare_ionisation_energy_eV": 5.76, "bare_electron_affinity_eV": 1.83}, "film": {"formula": "Ba2ZrS4", "space_group": "I4/mmm", "lattice_lengths_A": [4.958, 4.958, 15.764], "face": "(001)", "cells_in_the_ending": 1, "outer_planes_before_relaxing": "S, Ba at 0.3 Å, ZrS₂ at 2.6 Å", "hse06_gap_eV": 1.36, "spin_orbit_coupling_included": true, "bare_ionisation_energy_eV": 4.84, "bare_electron_affinity_eV": 3.48}, "fit": "5 cells of Ba₂ZrS₄(001) on 3 of YCuO₂(10-10), with [120] along [1-210], in 119.8 Å² and 249 atoms; the film is strained by +2.3% and −4.8% in the plane and +0.9% along its normal", "values": {"valence_offset_eV": 0.27, "conduction_offset_eV": -2.3, "work_of_separation_J_per_m2": 0.59, "shortest_distance_across_A": 2.68, "interface_dipole_eV": -0.65, "alignment": "straddling (type I), with the lower conduction edge in Ba₂ZrS₄ and the higher valence edge in Ba₂ZrS₄"}, "standard_errors": {}, "definitions": {"valence_offset_eV": "The film's valence edge less the substrate's.", "conduction_offset_eV": "The film's conduction edge less the substrate's.", "work_of_separation_J_per_m2": "The energy to part the interface into two relaxed slabs, with the film still strained.", "shortest_distance_across_A": "The shortest distance between an atom of the substrate and one of the film.", "interface_dipole_eV": "How far joining raises the film's levels against the substrate's, from where a common vacuum level puts them."}, "search": ["the learned potential PET-MAD, with D3's dispersion, relaxed 32 placings, and has a work of separation of 0.63 J/m² for this one", "YCuO₂ ends, before relaxing and in one cell of its face, in CuO₂, Y₂ at 1.0 Å, CuO₂ at 2.0 Å", "Ba₂ZrS₄ ends, before relaxing and in one cell of its face, in S, Ba at 0.3 Å, ZrS₂ at 2.6 Å"], "other_endings": [], "bonding": "shortest distance across 2.68 Å (Ba–O, the film's atom first); contacts within 1.17 times their covalent radii and 0.7 Å of both atoms' shortest: Ba–O 5.0 per nm² at 2.68–3.13 Å, S–Cu 0.8 per nm² at 2.75 Å, S–Y 3.3 per nm² at 2.96–3.21 Å, Ba–Cu 1.7 per nm² at 3.19–3.20 Å", "structure": {"cell_A": [[10.557, 0.0, 0.0], [0.0, 11.347, 0.0], [0.0, 0.0, 53.76]], "symbols": "Cu O O Y Y Cu O O Cu O O Y Y Cu O O Cu O O Y Y Cu O O Cu O O Y Y Cu O O Cu O O Y Y Cu O O Cu O O Y Y Cu O O Cu O O Y Y Cu O O Cu O O Y Y Cu O O Cu O O Y Y Cu O O Cu O O Y Y Cu O O Cu O O Y Y Cu O O Cu O O Y Y Cu O O Cu O O Y Y Cu O O Cu O O Y Y Cu O O Cu O O Y Y Cu O O Cu O O Y Y Cu O O Cu O O Y Y Cu O O Cu O O Y Y Cu O O S Ba Zr S S Ba S S Ba Zr S S Ba S S Ba Zr S S Ba S S Ba Zr S S Ba S S Ba Zr S S Ba S S Ba Zr S S Ba S S Ba Zr S S Ba S S Ba Zr S S Ba S S Ba Zr S S Ba S S Ba Zr S S Ba S S Ba Zr S S Ba S S Ba Zr S S Ba S S Ba Zr S S Ba S S Ba Zr S S Ba S S Ba Zr S S Ba S", "substrate_atoms": 144, "positions_from_the_learned_potential_A": [[0.0, 2.83, 6.86], [0.0, 1.03, 6.82], [10.55, 4.64, 6.83], [1.76, 0.18, 7.75], [1.76, 5.49, 7.75], [3.52, 8.51, 8.82], [3.52, 10.32, 8.72], [3.52, 6.7, 8.72], [1.76, 2.84, 9.78], [1.76, 1.03, 9.79], [1.76, 4.65, 9.79], [0.0, 11.31, 10.77], [10.56, 5.71, 10.77], [1.76, 8.51, 11.79], [1.76, 10.32, 11.79], [1.76, 6.7, 11.79], [0.0, 2.84, 12.81], [0.0, 1.02, 12.81], [0.0, 4.65, 12.81], [1.76, 0.0, 13.82], [1.76, 5.67, 13.82], [3.52, 8.51, 14.84], [3.52, 10.32, 14.84], [3.52, 6.7, 14.84], [1.76, 2.84, 15.85], [1.76, 1.02, 15.85], [1.76, 4.65, 15.85], [0.0, 0.0, 16.87], [0.0, 5.67, 16.87], [1.76, 8.51, 17.89], [1.76, 10.32, 17.89], [1.76, 6.7, 17.89], [10.52, 2.85, 18.91], [10.53, 1.04, 18.89], [10.52, 4.66, 18.91], [1.76, 0.07, 19.86], [1.7, 5.65, 19.92], [3.52, 8.5, 20.86], [3.53, 10.31, 20.83], [3.51, 6.7, 20.84], [1.8, 2.92, 21.83], [1.89, 1.11, 21.87], [1.69, 4.71, 21.97], [0.12, 0.2, 22.96], [10.46, 5.9, 23.05], [1.97, 8.4, 23.81], [1.73, 10.22, 23.72], [1.84, 6.56, 23.96], [3.52, 2.83, 6.86], [3.52, 1.03, 6.82], [3.51, 4.64, 6.83], [5.28, 0.18, 7.75], [5.27, 5.49, 7.75], [7.04, 8.51, 8.82], [7.04, 10.32, 8.72], [7.04, 6.7, 8.72], [5.28, 2.84, 9.78], [5.28, 1.03, 9.79], [5.28, 4.65, 9.79], [3.52, 11.31, 10.77], [3.52, 5.71, 10.77], [5.28, 8.51, 11.79], [5.28, 10.32, 11.79], [5.28, 6.7, 11.79], [3.52, 2.84, 12.81], [3.52, 1.02, 12.81], [3.52, 4.65, 12.81], [5.28, 0.0, 13.82], [5.28, 5.67, 13.82], [7.04, 8.51, 14.84], [7.04, 10.32, 14.84], [7.04, 6.7, 14.84], [5.28, 2.84, 15.85], [5.28, 1.02, 15.85], [5.28, 4.65, 15.85], [3.52, 0.0, 16.87], [3.52, 5.67, 16.87], [5.28, 8.51, 17.89], [5.28, 10.32, 17.89], [5.28, 6.7, 17.89], [3.52, 2.83, 18.89], [3.57, 1.03, 18.89], [3.47, 4.64, 18.88], [5.34, 0.02, 19.92], [5.27, 5.6, 19.86], [7.02, 8.42, 21.0], [7.07, 10.24, 20.97], [6.96, 6.59, 20.96], [5.24, 2.74, 21.84], [5.36, 0.95, 21.98], [5.15, 4.55, 21.87], [3.49, 11.18, 22.8], [3.54, 5.82, 22.81], [5.08, 8.61, 23.75], [5.19, 10.43, 23.94], [5.32, 6.79, 23.71], [7.04, 2.83, 6.86], [7.04, 1.03, 6.82], [7.03, 4.64, 6.83], [8.8, 0.18, 7.75], [8.79, 5.49, 7.75], [0.0, 8.51, 8.82], [0.0, 10.32, 8.72], [10.55, 6.7, 8.72], [8.8, 2.84, 9.78], [8.8, 1.03, 9.79], [8.8, 4.65, 9.79], [7.04, 11.31, 10.77], [7.04, 5.71, 10.77], [8.8, 8.51, 11.79], [8.8, 10.32, 11.79], [8.8, 6.7, 11.79], [7.04, 2.84, 12.81], [7.04, 1.02, 12.81], [7.04, 4.65, 12.81], [8.8, 0.0, 13.82], [8.8, 5.67, 13.82], [10.56, 8.51, 14.84], [10.56, 10.32, 14.84], [10.56, 6.7, 14.84], [8.8, 2.84, 15.85], [8.8, 1.02, 15.85], [8.8, 4.65, 15.85], [7.04, 0.0, 16.87], [7.04, 5.67, 16.87], [8.8, 8.51, 17.89], [8.8, 10.32, 17.89], [8.8, 6.7, 17.89], [7.07, 2.82, 18.91], [7.08, 1.01, 18.92], [7.06, 4.63, 18.89], [8.82, 11.31, 19.96], [8.78, 5.7, 19.95], [0.01, 8.59, 21.0], [0.07, 10.42, 20.96], [10.53, 6.77, 20.97], [8.79, 2.82, 21.93], [8.74, 1.03, 22.01], [8.85, 4.62, 22.0], [7.13, 11.09, 23.06], [6.92, 5.47, 22.96], [8.81, 8.51, 23.51], [9.15, 10.24, 23.67], [8.46, 6.78, 23.61], [5.58, 3.95, 46.94], [6.64, 7.35, 46.52], [5.59, 3.95, 44.38], [7.7, 5.08, 44.33], [4.53, 6.22, 44.35], [6.64, 7.35, 42.08], [7.7, 10.76, 41.75], [6.64, 7.36, 38.99], [7.7, 10.76, 38.67], [6.64, 7.36, 36.39], [4.53, 6.22, 36.39], [7.7, 5.09, 36.39], [5.59, 3.95, 34.12], [6.64, 7.35, 33.8], [5.58, 3.95, 31.04], [6.64, 7.36, 30.71], [7.7, 10.78, 28.46], [5.64, 9.54, 28.48], [8.75, 8.49, 28.27], [6.64, 7.19, 26.16], [7.63, 11.21, 25.96], [7.7, 10.76, 46.94], [8.76, 2.81, 46.52], [7.7, 10.76, 44.38], [9.81, 0.54, 44.33], [6.64, 1.68, 44.35], [8.75, 2.82, 42.08], [9.81, 6.22, 41.75], [8.75, 2.82, 38.99], [9.81, 6.22, 38.67], [8.75, 2.82, 36.39], [6.64, 1.68, 36.39], [9.81, 0.55, 36.39], [7.7, 10.76, 34.12], [8.75, 2.81, 33.8], [7.7, 10.76, 31.04], [8.75, 2.82, 30.71], [9.8, 6.2, 28.45], [7.67, 5.08, 28.54], [0.38, 3.94, 28.57], [8.75, 2.82, 26.35], [9.87, 5.76, 25.95], [1.36, 1.68, 46.94], [2.42, 5.08, 46.52], [1.36, 1.68, 44.38], [3.48, 2.81, 44.33], [0.31, 3.95, 44.35], [2.42, 5.09, 42.08], [3.47, 8.49, 41.75], [2.42, 5.09, 38.99], [3.48, 8.49, 38.67], [2.42, 5.09, 36.39], [0.31, 3.95, 36.39], [3.47, 2.82, 36.39], [1.36, 1.68, 34.12], [2.42, 5.08, 33.8], [1.36, 1.68, 31.04], [2.42, 5.09, 30.71], [3.47, 8.49, 28.47], [1.3, 7.44, 28.45], [4.49, 6.18, 28.49], [2.36, 5.37, 26.3], [3.5, 8.48, 25.99], [3.47, 8.49, 46.94], [4.53, 0.54, 46.52], [3.47, 8.49, 44.38], [5.59, 9.62, 44.33], [2.42, 10.76, 44.35], [4.53, 0.55, 42.08], [5.59, 3.95, 41.75], [4.53, 0.55, 38.99], [5.59, 3.95, 38.67], [4.53, 0.55, 36.39], [2.42, 10.76, 36.39], [5.58, 9.62, 36.39], [3.48, 8.49, 34.12], [4.53, 0.54, 33.8], [3.47, 8.49, 31.04], [4.53, 0.55, 30.71], [5.56, 3.94, 28.43], [3.48, 2.8, 27.91], [6.58, 1.69, 28.57], [4.6, 0.23, 26.3], [5.87, 4.13, 25.66], [9.81, 6.22, 46.94], [0.31, 9.62, 46.52], [9.81, 6.22, 44.38], [1.36, 7.35, 44.33], [8.75, 8.49, 44.35], [0.31, 9.62, 42.08], [1.36, 1.68, 41.75], [0.31, 9.62, 38.99], [1.36, 1.68, 38.67], [0.31, 9.63, 36.39], [8.75, 8.49, 36.39], [1.36, 7.36, 36.39], [9.81, 6.22, 34.12], [0.31, 9.62, 33.8], [9.81, 6.22, 31.04], [0.31, 9.62, 30.71], [1.38, 1.7, 28.43], [9.84, 0.54, 28.54], [2.45, 10.79, 28.47], [0.26, 9.82, 26.13], [1.07, 1.53, 25.65]], "relaxed_positions_A": [[0.0, 2.83, 6.86], [0.0, 1.03, 6.82], [10.55, 4.64, 6.83], [1.76, 0.18, 7.75], [1.76, 5.49, 7.75], [3.52, 8.51, 8.82], [3.52, 10.32, 8.72], [3.52, 6.7, 8.72], [1.76, 2.84, 9.78], [1.76, 1.03, 9.79], [1.76, 4.65, 9.79], [0.0, 11.31, 10.77], [10.56, 5.71, 10.77], [1.76, 8.51, 11.79], [1.76, 10.32, 11.79], [1.76, 6.7, 11.79], [0.0, 2.84, 12.81], [0.0, 1.02, 12.81], [0.0, 4.65, 12.81], [1.76, 0.0, 13.82], [1.76, 5.67, 13.82], [3.52, 8.51, 14.84], [3.52, 10.32, 14.84], [3.52, 6.7, 14.84], [1.76, 2.84, 15.85], [1.76, 1.02, 15.85], [1.76, 4.65, 15.85], [0.0, 0.0, 16.87], [0.0, 5.67, 16.87], [1.76, 8.51, 17.89], [1.76, 10.32, 17.89], [1.76, 6.7, 17.89], [10.52, 2.85, 18.91], [10.53, 1.04, 18.89], [10.52, 4.66, 18.91], [1.76, 0.07, 19.86], [1.7, 5.65, 19.92], [3.52, 8.5, 20.9], [3.52, 10.3, 20.83], [3.51, 6.7, 20.84], [1.79, 2.92, 21.85], [1.89, 1.12, 21.86], [1.69, 4.71, 21.97], [0.11, 0.21, 22.96], [10.47, 5.91, 23.04], [1.94, 8.39, 23.75], [1.71, 10.21, 23.7], [1.85, 6.56, 23.96], [3.52, 2.83, 6.86], [3.52, 1.03, 6.82], [3.51, 4.64, 6.83], [5.28, 0.18, 7.75], [5.27, 5.49, 7.75], [7.04, 8.51, 8.82], [7.04, 10.32, 8.72], [7.04, 6.7, 8.72], [5.28, 2.84, 9.78], [5.28, 1.03, 9.79], [5.28, 4.65, 9.79], [3.52, 11.31, 10.77], [3.52, 5.71, 10.77], [5.28, 8.51, 11.79], [5.28, 10.32, 11.79], [5.28, 6.7, 11.79], [3.52, 2.84, 12.81], [3.52, 1.02, 12.81], [3.52, 4.65, 12.81], [5.28, 0.0, 13.82], [5.28, 5.67, 13.82], [7.04, 8.51, 14.84], [7.04, 10.32, 14.84], [7.04, 6.7, 14.84], [5.28, 2.84, 15.85], [5.28, 1.02, 15.85], [5.28, 4.65, 15.85], [3.52, 0.0, 16.87], [3.52, 5.67, 16.87], [5.28, 8.51, 17.89], [5.28, 10.32, 17.89], [5.28, 6.7, 17.89], [3.52, 2.83, 18.89], [3.57, 1.03, 18.89], [3.47, 4.63, 18.88], [5.34, 0.02, 19.92], [5.27, 5.59, 19.86], [7.02, 8.42, 21.02], [7.06, 10.24, 20.97], [6.96, 6.59, 20.95], [5.25, 2.74, 21.85], [5.35, 0.95, 21.98], [5.15, 4.54, 21.86], [3.49, 11.18, 22.8], [3.55, 5.82, 22.81], [5.1, 8.61, 23.71], [5.18, 10.43, 23.95], [5.33, 6.8, 23.69], [7.04, 2.83, 6.86], [7.04, 1.03, 6.82], [7.03, 4.64, 6.83], [8.8, 0.18, 7.75], [8.79, 5.49, 7.75], [0.0, 8.51, 8.82], [0.0, 10.32, 8.72], [10.55, 6.7, 8.72], [8.8, 2.84, 9.78], [8.8, 1.03, 9.79], [8.8, 4.65, 9.79], [7.04, 11.31, 10.77], [7.04, 5.71, 10.77], [8.8, 8.51, 11.79], [8.8, 10.32, 11.79], [8.8, 6.7, 11.79], [7.04, 2.84, 12.81], [7.04, 1.02, 12.81], [7.04, 4.65, 12.81], [8.8, 0.0, 13.82], [8.8, 5.67, 13.82], [10.56, 8.51, 14.84], [10.56, 10.32, 14.84], [10.56, 6.7, 14.84], [8.8, 2.84, 15.85], [8.8, 1.02, 15.85], [8.8, 4.65, 15.85], [7.04, 0.0, 16.87], [7.04, 5.67, 16.87], [8.8, 8.51, 17.89], [8.8, 10.32, 17.89], [8.8, 6.7, 17.89], [7.08, 2.82, 18.91], [7.08, 1.01, 18.92], [7.06, 4.62, 18.89], [8.81, 11.3, 19.96], [8.78, 5.71, 19.95], [0.02, 8.59, 21.02], [0.07, 10.42, 20.96], [10.53, 6.77, 20.97], [8.79, 2.83, 21.94], [8.73, 1.04, 22.0], [8.86, 4.62, 21.99], [7.12, 11.1, 23.05], [6.93, 5.46, 22.94], [8.8, 8.51, 23.52], [9.14, 10.24, 23.65], [8.47, 6.78, 23.61], [5.59, 3.95, 46.96], [6.65, 7.35, 46.54], [5.59, 3.95, 44.41], [7.7, 5.08, 44.35], [4.53, 6.22, 44.38], [6.64, 7.36, 42.1], [7.7, 10.76, 41.78], [6.64, 7.36, 39.02], [7.7, 10.76, 38.69], [6.64, 7.36, 36.42], [4.53, 6.22, 36.42], [7.7, 5.09, 36.42], [5.59, 3.95, 34.15], [6.64, 7.35, 33.82], [5.59, 3.95, 31.06], [6.64, 7.36, 30.74], [7.71, 10.77, 28.46], [5.63, 9.57, 28.52], [8.75, 8.49, 28.28], [6.64, 7.2, 26.12], [7.63, 11.19, 25.97], [7.7, 10.76, 46.96], [8.76, 2.81, 46.54], [7.7, 10.76, 44.41], [9.81, 0.54, 44.35], [6.64, 1.68, 44.38], [8.76, 2.82, 42.1], [9.81, 6.22, 41.78], [8.75, 2.82, 39.02], [9.81, 6.22, 38.69], [8.75, 2.82, 36.42], [6.64, 1.68, 36.42], [9.81, 0.55, 36.42], [7.7, 10.76, 34.15], [8.75, 2.81, 33.82], [7.7, 10.76, 31.06], [8.76, 2.82, 30.74], [9.8, 6.21, 28.45], [7.67, 5.08, 28.55], [0.36, 3.94, 28.58], [8.75, 2.82, 26.36], [9.88, 5.78, 25.96], [1.36, 1.68, 46.96], [2.42, 5.08, 46.54], [1.36, 1.68, 44.41], [3.48, 2.81, 44.35], [0.31, 3.95, 44.38], [2.42, 5.09, 42.1], [3.48, 8.49, 41.78], [2.42, 5.09, 39.02], [3.48, 8.49, 38.69], [2.42, 5.09, 36.42], [0.31, 3.95, 36.42], [3.47, 2.82, 36.42], [1.37, 1.68, 34.15], [2.42, 5.08, 33.82], [1.36, 1.68, 31.06], [2.42, 5.09, 30.74], [3.47, 8.49, 28.48], [1.32, 7.41, 28.51], [4.51, 6.19, 28.5], [2.36, 5.36, 26.3], [3.5, 8.49, 26.01], [3.48, 8.49, 46.96], [4.53, 0.54, 46.54], [3.48, 8.49, 44.41], [5.59, 9.62, 44.35], [2.42, 10.76, 44.38], [4.53, 0.55, 42.1], [5.59, 3.95, 41.78], [4.53, 0.55, 39.02], [5.59, 3.95, 38.69], [4.53, 0.55, 36.42], [2.42, 10.76, 36.42], [5.59, 9.62, 36.42], [3.48, 8.49, 34.15], [4.53, 0.54, 33.82], [3.48, 8.49, 31.06], [4.53, 0.55, 30.74], [5.57, 3.94, 28.45], [3.48, 2.81, 27.97], [6.6, 1.7, 28.58], [4.59, 0.26, 26.3], [5.86, 4.1, 25.64], [9.81, 6.22, 46.96], [0.31, 9.62, 46.54], [9.81, 6.22, 44.41], [1.37, 7.35, 44.35], [8.76, 8.49, 44.38], [0.31, 9.62, 42.1], [1.36, 1.68, 41.78], [0.31, 9.63, 39.02], [1.37, 1.68, 38.69], [0.31, 9.63, 36.42], [8.76, 8.49, 36.42], [1.36, 7.36, 36.42], [9.81, 6.22, 34.15], [0.31, 9.62, 33.82], [9.81, 6.22, 31.06], [0.31, 9.63, 30.74], [1.38, 1.7, 28.46], [9.83, 0.55, 28.55], [2.44, 10.79, 28.49], [0.28, 9.8, 26.1], [1.08, 1.56, 25.64]], "largest_force_eV_per_A": 0.053}, "run_times": ["structure search with the learned potential PET-MAD and D3 (249 atoms): 419 s on 16 vCPUs (AMD EPYC).", "r²SCAN+rVV10 potentials and edges of a bulk crystal in our DFT code, 2 runs (7 to 8 atoms): 6 to 7 s each on 16 vCPUs (AMD EPYC).", "HSE06 band edges of a bulk crystal in our DFT code, 2 runs (7 to 8 atoms): 10 to 12 s each on 16 vCPUs (AMD EPYC).", "r²SCAN+rVV10 relaxation of a slab in our DFT code, 3 runs (105 to 249 atoms): 131 to 1,173 s each on 16 vCPUs (AMD EPYC, Intel Xeon).", "r²SCAN+rVV10 single point of a slab in our DFT code, 3 runs (105 to 249 atoms): 55 to 320 s each on 16 vCPUs (AMD EPYC, Intel Xeon)."]}